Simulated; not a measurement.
{"material": "R-3m PtTe(0001) on R-3m SrUO₄(01-12)", "family": "metals on semiconductors and insulators", "design": {"substrate": "SrUO4", "film": "PtTe", "fit": 1}, "method": "One abrupt interface between two stoichiometric slabs in vacuum, at 0 K, with the film strained to the substrate. Indices are on the axes of each space group's standard setting. Each crystal was relaxed beforehand in r²SCAN+rVV10 in VASP. The learned potential PET-MAD ranked its faces and endings, and with D3 chose the arrangement, and but for magnetic metals and some other magnets set the film's thinning and inner displacements and each slab's far face, which DFT holds as they are. r²SCAN+rVV10 in our DFT code (PAW, 480 eV, dipole correction) relaxed up to 6 Å on each side of the interface, and the same atoms of each slab alone, for up to three pairs of endings. The values are those of the pair with the highest work of separation less the cost of its two cuts, which is the potential's less what the bare slabs gain in DFT. Band edges are those of the unstrained bulk crystals in HSE06, plus any spin–orbit shift from r²SCAN in VASP, lined up by the atoms' potentials in each slab's middle, and followed to the interface along any field there.", "check_against_measurements": {"summary": "The barriers were compared with published measurements on 249 pairs, whatever face was measured and with a pair's two barriers related by its measured gap, and were 0.45 eV off for electrons and 0.53 for holes (root mean square), with the largest misses on wide gaps. Their differences between two substrates under one metal beat predicting none, though for electrons only narrowly without the gaps of over 5 eV, but those between two metals on one substrate didn't: they were 0.44 eV off against 0.38, though 70% of those measured at 0.2 eV or more had the right sign. The works were compared with those of 62 pairs, mostly from liquid drops on ceramics or glass and then raised by 28% (the median by which the solid metals' calculated surface energies exceed their liquids' measured surface tensions), and were 0.76 J/m² too high on average, most of all on nitrides, SiC and diamond, and their differences were worse than predicting none (1.04 against 0.54 J/m²). The dipole is unchecked. Where two metals' barriers were calculated to differ by 0.65 eV or more, the measured difference was typically a third of that, so a ranking of metals is the calculation's, and may not hold in real contacts. The 25 electron barriers that were calculated at 0.6 eV or less, with 1.5 eV or more for holes, were 0.5 eV too low on average. About a fifth of the library was added after this comparison: most of its magnets, ordered alloys and semimetals, every crystal of over 24 atoms, and those with Pr, Nd or a noble gas. Eleven electron barriers with those metals, seven of them Cr's, were then 0.77 eV off, or 0.43 without Cr on BN, which was 2.2 eV too low. Three more were stopped unfinished.", "properties": {"electron barrier": {"bar": "missed, with an error in a change of substrate of 0.63 eV, against a bar of 0.40 and 1.31 for predicting no change", "least_change_taken_as_resolved": "0.65 eV"}, "hole barrier": {"bar": "missed, with an error in a change of substrate of 0.80 eV, against a bar of 0.40 and 1.71 for predicting no change", "least_change_taken_as_resolved": "0.8 eV"}}, "failed": {"a barrier's change between two metals on one substrate": "an error of 0.44 eV, against a bar of 0.40 and 0.38 for predicting no change", "work of separation": "an error in a change of 1.04 J/m², against a bar of 0.45 and 0.54 for predicting no change"}}, "known_limit": "Against measurements of liquid metals on crystals with a gap, this method's works of separation did worse than predicting no change. They are those of ideal, clean faces, and can be many times the measured ones, above all on diamond, SiC and nitrides.", "warnings": ["Nothing tests how far the two crystals would react in time, or whether this interface could be grown. Other faces, endings or oxygen contents can give very different values."], "substrate": {"formula": "SrUO4", "space_group": "R-3m", "lattice_lengths_A": [3.905, 3.905, 18.553], "face": "(01-12)", "cells_in_the_ending": 1, "outer_planes_before_relaxing": "O₂, SrU at 0.9 Å, O₂ at 1.7 Å", "on_the_relaxed_bare_face": "each element's outermost atom lies at a depth of 0.0 Å for O, 0.8 Å for Sr and 1.0 Å for U", "hse06_gap_eV": 3.36, "r2scan_rvv10_gap_without_spin_orbit_coupling_eV": 2.35, "spin_orbit_coupling_included": true, "bare_ionisation_energy_eV": 6.97, "bare_electron_affinity_eV": 3.61}, "film": {"formula": "PtTe", "space_group": "R-3m", "lattice_lengths_A": [3.96, 3.96, 20.328], "face": "(0001)", "cells_in_the_ending": 1, "outer_planes_before_relaxing": "Te, Pt at 1.2 Å, Pt at 2.7 Å", "on_the_relaxed_bare_face": "each element's outermost atom lies at a depth of 0.0 Å for Te and 1.3 Å for Pt", "note": "The lattice lengths are the unstrained crystal's, and the bare levels the strained film's.", "bare_work_function_eV": 4.7}, "fit": "2 cells of PtTe(0001) on 1 of SrUO₄(01-12), with [1-210] along [2-1-10], in 25.7 Å² and 52 atoms; the film is strained by −1.4% and −4.0% in the plane and +4.0% along its normal", "values": {"electron_barrier_eV": 1.25, "hole_barrier_eV": 2.11, "work_of_separation_J_per_m2": 0.49, "shortest_distance_across_A": 3.3, "interface_dipole_eV": -0.17}, "standard_errors": {}, "definitions": {"electron_barrier_eV": "The substrate's conduction edge less the Fermi level.", "hole_barrier_eV": "The Fermi level less the substrate's valence edge.", "work_of_separation_J_per_m2": "The energy to part the interface into two relaxed slabs, with the film still strained.", "shortest_distance_across_A": "The shortest distance between an atom of the substrate and one of the film.", "interface_dipole_eV": "How far joining raises the film's levels against the substrate's, from where a common vacuum level puts them."}, "search": ["the learned potential PET-MAD, with D3's dispersion, relaxed 32 placings, and has a work of separation of 0.57 J/m² for this one", "SrUO₄ ends, before relaxing and in one cell of its face, in O₂, SrU at 0.9 Å, O₂ at 1.7 Å", "PtTe ends, before relaxing and in one cell of its face, in Te, Pt at 1.2 Å, Pt at 2.7 Å"], "other_endings": [], "bonding": "shortest distance across 3.30 Å (Te–O, the film's atom first); contacts within 1.17 times their covalent radii and 0.7 Å of both atoms' shortest: Te–Sr 3.9 per nm² at 3.48 Å, Te–U 3.9 per nm² at 3.56 Å", "structure": {"cell_A": [[3.905, 0.0, 0.0], [0.0, 6.583, 0.0], [0.0, 0.0, 44.8]], "symbols": "O O Sr U O O O O Sr U O O O O Sr U O O O O Sr U O O O O Sr U O O O O Sr U O O Te Pt Pt Te Te Pt Pt Te Te Pt Pt Te Te Pt Pt Te", "substrate_atoms": 36, "positions_from_the_learned_potential_A": [[2.1, 3.25, 6.73], [0.01, 5.77, 6.83], [1.98, 0.7, 7.51], [0.0, 4.01, 7.65], [0.07, 2.14, 8.27], [1.93, 4.96, 8.51], [3.88, 4.31, 9.89], [1.96, 0.49, 10.07], [0.0, 1.93, 10.77], [1.95, 5.23, 10.76], [1.95, 3.39, 11.44], [0.0, 6.09, 11.65], [1.95, 5.55, 13.05], [3.9, 1.67, 13.26], [1.95, 3.11, 13.94], [0.0, 6.4, 13.94], [0.0, 4.55, 14.61], [1.95, 0.66, 14.83], [0.0, 0.13, 16.22], [1.95, 2.83, 16.44], [0.0, 4.27, 17.12], [1.95, 0.98, 17.12], [1.95, 5.7, 17.79], [0.0, 1.82, 18.01], [1.96, 1.29, 19.43], [3.88, 4.0, 19.61], [1.94, 5.46, 20.3], [3.88, 2.15, 20.3], [0.0, 0.31, 21.02], [1.9, 3.05, 21.18], [3.85, 2.47, 22.59], [2.06, 5.23, 22.8], [0.06, 0.08, 23.54], [1.95, 3.36, 23.44], [1.95, 1.58, 24.24], [0.25, 4.15, 24.44], [2.17, 5.95, 38.07], [0.22, 0.44, 36.75], [2.17, 1.51, 35.22], [0.22, 2.58, 33.89], [0.22, 0.36, 31.13], [2.17, 1.42, 29.79], [2.16, 5.78, 28.28], [0.21, 0.27, 26.98], [0.22, 2.66, 38.07], [2.17, 3.73, 36.75], [0.22, 4.8, 35.22], [2.17, 5.87, 33.89], [2.17, 3.65, 31.13], [0.21, 4.71, 29.79], [0.22, 2.51, 28.27], [2.18, 3.57, 26.95]], "relaxed_positions_A": [[2.1, 3.25, 6.73], [0.01, 5.77, 6.83], [1.98, 0.7, 7.51], [0.0, 4.01, 7.65], [0.07, 2.14, 8.27], [1.93, 4.96, 8.51], [3.88, 4.31, 9.89], [1.96, 0.49, 10.07], [0.0, 1.93, 10.77], [1.95, 5.23, 10.76], [1.95, 3.39, 11.44], [0.0, 6.09, 11.65], [1.95, 5.55, 13.05], [3.9, 1.67, 13.26], [1.95, 3.11, 13.94], [0.0, 6.4, 13.94], [0.0, 4.55, 14.61], [1.95, 0.66, 14.83], [0.0, 0.13, 16.22], [1.95, 2.83, 16.44], [0.0, 4.27, 17.12], [1.95, 0.98, 17.12], [1.95, 5.7, 17.79], [0.0, 1.82, 18.01], [1.95, 1.29, 19.41], [3.91, 4.0, 19.61], [1.96, 5.45, 20.29], [3.9, 2.15, 20.29], [0.01, 0.3, 21.0], [1.95, 3.02, 21.17], [3.9, 2.46, 22.55], [2.02, 5.22, 22.79], [0.04, 0.06, 23.53], [1.95, 3.35, 23.43], [1.97, 1.57, 24.21], [0.18, 4.12, 24.37], [2.17, 5.89, 38.15], [0.21, 0.37, 36.82], [2.16, 1.44, 35.29], [0.21, 2.51, 33.96], [0.2, 0.34, 31.12], [2.15, 1.4, 29.82], [2.15, 5.76, 28.29], [0.19, 0.25, 27.01], [0.21, 2.59, 38.15], [2.17, 3.66, 36.82], [0.21, 4.73, 35.29], [2.16, 5.8, 33.96], [2.14, 3.63, 31.12], [0.19, 4.69, 29.82], [0.2, 2.49, 28.28], [2.15, 3.54, 26.98]], "largest_force_eV_per_A": 0.037}, "run_times": ["structure search with the learned potential PET-MAD and D3 (52 atoms): 141 s on 16 vCPUs (AMD EPYC).", "r²SCAN+rVV10 potentials and edges of a bulk crystal in our DFT code (6 atoms): 7 s on 16 vCPUs (Intel Xeon).", "HSE06 band edges of a bulk crystal in our DFT code (6 atoms): 26 s on 16 vCPUs (AMD EPYC).", "r²SCAN+rVV10 relaxation of a slab in our DFT code, 2 runs (36 to 52 atoms): 451 to 849 s each on 16 vCPUs (Intel Xeon).", "r²SCAN+rVV10 single point of a slab in our DFT code, 2 runs (36 to 52 atoms): 198 to 543 s each on 16 vCPUs (Intel Xeon).", "r²SCAN+rVV10 relaxation of a slab in our DFT code (16 atoms): 65 s on 16 vCPUs (Intel Xeon).", "r²SCAN+rVV10 single point of a slab in our DFT code (16 atoms): 31 s on 16 vCPUs (Intel Xeon)."]}